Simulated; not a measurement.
{"material": "P-6m2 NbN(10-11) on I4₁/amd TaBO₄(100)", "family": "metals on semiconductors and insulators", "design": {"substrate": "TaBO4", "film": "NbN P-6m2", "fit": 1}, "method": "One abrupt interface between two stoichiometric slabs in vacuum, at 0 K, with the film strained to the substrate. Indices are on the axes of each space group's standard setting. Each crystal was relaxed beforehand in r²SCAN+rVV10 in VASP. The learned potential PET-MAD ranked its faces and endings, and with D3 chose the arrangement, and but for magnetic metals and some other magnets set the film's thinning and inner displacements and each slab's far face, which DFT holds as they are. r²SCAN+rVV10 in our DFT code (PAW, 480 eV, dipole correction) relaxed up to 6 Å on each side of the interface, and the same atoms of each slab alone, for up to three pairs of endings. The values are those of the pair with the highest work of separation less the cost of its two cuts, which is the potential's less what the bare slabs gain in DFT. Band edges are those of the unstrained bulk crystals in HSE06, plus any spin–orbit shift from r²SCAN in VASP, lined up by the atoms' potentials in each slab's middle, and followed to the interface along any field there.", "check_against_measurements": {"summary": "The barriers were compared with published measurements on 249 pairs, whatever face was measured and with a pair's two barriers related by its measured gap, and were 0.45 eV off for electrons and 0.53 for holes (root mean square), with the largest misses on wide gaps. Their differences between two substrates under one metal beat predicting none, though for electrons only narrowly without the gaps of over 5 eV, but those between two metals on one substrate didn't: they were 0.44 eV off against 0.38, though 70% of those measured at 0.2 eV or more had the right sign. The works were compared with those of 62 pairs, mostly from liquid drops on ceramics or glass and then raised by 28% (the median by which the solid metals' calculated surface energies exceed their liquids' measured surface tensions), and were 0.76 J/m² too high on average, most of all on nitrides, SiC and diamond, and their differences were worse than predicting none (1.04 against 0.54 J/m²). The dipole is unchecked. Where two metals' barriers were calculated to differ by 0.65 eV or more, the measured difference was typically a third of that, so a ranking of metals is the calculation's, and may not hold in real contacts. The 25 electron barriers that were calculated at 0.6 eV or less, with 1.5 eV or more for holes, were 0.5 eV too low on average. About a fifth of the library was added after this comparison: most of its magnets, ordered alloys and semimetals, every crystal of over 24 atoms, and those with Pr, Nd or a noble gas. Eleven electron barriers with those metals, seven of them Cr's, were then 0.77 eV off, or 0.43 without Cr on BN, which was 2.2 eV too low. Three more were stopped unfinished.", "properties": {"electron barrier": {"bar": "missed, with an error in a change of substrate of 0.63 eV, against a bar of 0.40 and 1.31 for predicting no change", "least_change_taken_as_resolved": "0.65 eV"}, "hole barrier": {"bar": "missed, with an error in a change of substrate of 0.80 eV, against a bar of 0.40 and 1.71 for predicting no change", "least_change_taken_as_resolved": "0.8 eV"}}, "failed": {"a barrier's change between two metals on one substrate": "an error of 0.44 eV, against a bar of 0.40 and 0.38 for predicting no change", "work of separation": "an error in a change of 1.04 J/m², against a bar of 0.45 and 0.54 for predicting no change"}}, "known_limit": "Against measurements of liquid metals on crystals with a gap, this method's works of separation did worse than predicting no change. They are those of ideal, clean faces, and can be many times the measured ones, above all on diamond, SiC and nitrides.", "warnings": ["Nothing tests how far the two crystals would react in time, or whether this interface could be grown. Other faces, endings or oxygen contents can give very different values."], "substrate": {"formula": "TaBO4", "space_group": "I4_1/amd", "lattice_lengths_A": [6.203, 6.203, 5.486], "face": "(100)", "cells_in_the_ending": 1, "outer_planes_before_relaxing": "O₂, Ta₂B₂O₄ at 1.1 Å, O₂ at 2.2 Å", "on_the_relaxed_bare_face": "each element's outermost atom lies at a depth of 0.0 Å for O, 1.0 Å for B and 1.1 Å for Ta", "hse06_gap_eV": 5.29, "r2scan_rvv10_gap_without_spin_orbit_coupling_eV": 4.11, "spin_orbit_coupling_included": true, "bare_ionisation_energy_eV": 9.01, "bare_electron_affinity_eV": 3.72}, "film": {"formula": "NbN", "space_group": "P-6m2", "lattice_lengths_A": [2.948, 2.948, 2.873], "face": "(10-11)", "cells_in_the_ending": 1, "outer_planes_before_relaxing": "Nb, N at 0.3 Å, Nb at 1.9 Å, N at 2.2 Å", "on_the_relaxed_bare_face": "each element's outermost atom lies at a depth of 0.0 Å for Nb and 0.3 Å for N", "note": "The lattice lengths are the unstrained crystal's, and the bare levels the strained film's.", "bare_work_function_eV": 3.65}, "fit": "6 cells of NbN(10-11) on 2 of TaBO₄(100), with [4-51-3] along [01-1], in 68.1 Å² and 228 atoms; the film is strained by +0.7% and −0.6% in the plane and +0.0% along its normal", "values": {"electron_barrier_eV": 1.2, "hole_barrier_eV": 4.1, "work_of_separation_J_per_m2": 2.52, "shortest_distance_across_A": 2.05, "interface_dipole_eV": -1.26}, "standard_errors": {}, "definitions": {"electron_barrier_eV": "The substrate's conduction edge less the Fermi level.", "hole_barrier_eV": "The Fermi level less the substrate's valence edge.", "work_of_separation_J_per_m2": "The energy to part the interface into two relaxed slabs, with the film still strained.", "shortest_distance_across_A": "The shortest distance between an atom of the substrate and one of the film.", "interface_dipole_eV": "How far joining raises the film's levels against the substrate's, from where a common vacuum level puts them."}, "search": ["the learned potential PET-MAD, with D3's dispersion, relaxed 32 placings, and has a work of separation of 2.41 J/m² for this one", "TaBO₄ ends, before relaxing and in one cell of its face, in O₂, Ta₂B₂O₄ at 1.1 Å, O₂ at 2.2 Å", "NbN ends, before relaxing and in one cell of its face, in Nb, N at 0.3 Å, Nb at 1.9 Å, N at 2.2 Å"], "other_endings": [], "bonding": "shortest distance across 2.05 Å (Nb–O, the film's atom first); contacts within 1.17 times their covalent radii and 0.7 Å of both atoms' shortest: Nb–O 10.3 per nm² at 2.05–2.66 Å, Nb–B 1.5 per nm² at 2.89 Å, Nb–Ta 1.5 per nm² at 2.94 Å", "structure": {"cell_A": [[5.486, 6.203, 0.0], [-5.486, 6.203, 0.0], [0.0, 0.0, 44.8]], "symbols": "O O Ta Ta B B O O O O O O O O Ta Ta B B O O O O O O O O Ta Ta B B O O O O O O O O Ta Ta B B O O O O O O O O Ta Ta B B O O O O O O O O Ta Ta B B O O O O O O O O Ta Ta B B O O O O O O O O Ta Ta B B O O O O O O O O Ta Ta B B O O O O O O O O Ta Ta B B O O O O O O O O Ta Ta B B O O O O O O O O Ta Ta B B O O O O O O N Nb N Nb N Nb N Nb N Nb N Nb N Nb N Nb N Nb N Nb N Nb N Nb N Nb N Nb N Nb N Nb N Nb N Nb N Nb N Nb N Nb N Nb N Nb N Nb N Nb N Nb N Nb N Nb N Nb N Nb N Nb N Nb N Nb N Nb N Nb N Nb N Nb N Nb N Nb N Nb N Nb N Nb", "substrate_atoms": 144, "positions_from_the_learned_potential_A": [[-1.08, 9.3, 6.92], [-0.29, 6.2, 6.92], [1.28, 6.2, 8.05], [-2.65, 9.3, 8.05], [-0.02, 3.1, 7.87], [-1.35, 6.2, 7.88], [1.0, 2.02, 7.87], [-2.37, 7.29, 7.87], [1.0, 4.18, 7.86], [3.12, 5.12, 7.87], [-0.46, 6.2, 9.15], [-0.91, 9.3, 9.15], [1.77, 6.2, 10.0], [2.35, 3.1, 10.0], [-1.36, 9.3, 11.12], [5.48, 6.2, 11.12], [-2.75, 6.2, 11.12], [1.38, 3.1, 11.12], [3.69, 5.09, 11.13], [0.42, 4.21, 11.13], [-1.79, 7.31, 11.13], [0.42, 1.99, 11.13], [2.33, 3.1, 12.23], [-3.7, 6.2, 12.23], [-0.96, 9.3, 13.11], [-0.41, 6.2, 13.11], [-4.11, 6.2, 14.22], [2.74, 3.1, 14.22], [0.0, 3.1, 14.22], [-1.37, 6.2, 14.22], [0.96, 1.99, 14.22], [-2.33, 7.31, 14.22], [0.96, 4.21, 14.22], [3.15, 5.09, 14.22], [-0.41, 6.2, 15.33], [-0.96, 9.3, 15.33], [-3.7, 6.2, 16.21], [2.33, 3.1, 16.21], [-1.37, 9.3, 17.32], [0.0, 0.0, 17.32], [-2.74, 6.2, 17.32], [1.37, 3.1, 17.32], [3.7, 5.09, 17.32], [0.41, 4.21, 17.32], [-1.78, 7.31, 17.32], [0.41, 1.99, 17.32], [2.33, 3.1, 18.43], [-3.7, 6.2, 18.43], [-0.96, 9.3, 19.31], [-0.41, 6.2, 19.31], [-4.11, 6.2, 20.4], [-2.74, 9.3, 20.39], [0.0, 3.12, 20.41], [-1.37, 6.19, 20.42], [0.95, 2.0, 20.44], [-2.32, 7.31, 20.41], [0.97, 4.22, 20.39], [3.16, 5.1, 20.43], [-0.43, 6.17, 21.58], [-0.96, 9.23, 21.53], [-3.62, 6.22, 22.4], [2.3, 3.14, 22.43], [-1.42, 9.3, 23.52], [-0.0, 0.01, 23.48], [-2.77, 6.18, 23.58], [1.37, 3.03, 23.57], [3.7, 5.11, 23.83], [0.45, 4.18, 23.79], [-1.74, 7.26, 23.79], [0.34, 2.0, 23.51], [2.34, 2.84, 24.63], [-3.84, 6.23, 24.57], [-1.08, 3.1, 6.92], [5.2, 6.2, 6.92], [-4.2, 6.2, 8.05], [-2.65, 3.1, 8.05], [-0.02, 9.3, 7.87], [4.14, 6.2, 7.88], [1.0, 8.22, 7.87], [3.12, 7.29, 7.87], [1.0, 10.39, 7.86], [-2.37, 5.12, 7.87], [5.03, 6.2, 9.15], [-0.91, 3.1, 9.15], [-3.72, 6.2, 10.0], [2.35, 9.31, 10.0], [-1.36, 3.1, 11.12], [-0.01, 6.2, 11.12], [2.74, 6.2, 11.12], [1.38, 9.3, 11.12], [-1.79, 5.09, 11.13], [0.42, 10.41, 11.13], [3.69, 7.31, 11.13], [0.42, 8.19, 11.13], [2.33, 9.3, 12.23], [1.78, 6.2, 12.23], [-0.96, 3.1, 13.11], [5.08, 6.2, 13.11], [1.37, 6.2, 14.22], [2.74, 9.3, 14.22], [0.0, 9.3, 14.22], [4.11, 6.2, 14.22], [0.96, 8.19, 14.22], [3.15, 7.31, 14.22], [0.96, 10.42, 14.22], [-2.33, 5.09, 14.22], [5.08, 6.2, 15.33], [-0.96, 3.1, 15.33], [1.78, 6.2, 16.21], [2.33, 9.3, 16.21], [-1.37, 3.1, 17.32], [0.0, 6.2, 17.32], [2.74, 6.2, 17.32], [1.37, 9.3, 17.32], [-1.78, 5.09, 17.32], [0.41, 10.42, 17.32], [3.7, 7.31, 17.32], [0.41, 8.19, 17.32], [2.33, 9.3, 18.43], [1.78, 6.2, 18.43], [-0.96, 3.1, 19.31], [5.08, 6.2, 19.31], [1.37, 6.2, 20.4], [-2.74, 3.11, 20.38], [-0.01, 9.29, 20.42], [4.11, 6.21, 20.4], [0.96, 8.18, 20.42], [3.15, 7.32, 20.43], [0.94, 10.41, 20.43], [-2.33, 5.09, 20.4], [5.04, 6.23, 21.53], [-0.93, 3.2, 21.53], [1.79, 6.12, 22.47], [2.3, 9.32, 22.39], [-1.45, 3.05, 23.48], [0.05, 6.2, 23.59], [2.7, 6.18, 23.57], [1.34, 9.39, 23.45], [-1.79, 5.09, 23.71], [0.34, 10.43, 23.42], [3.6, 7.32, 23.58], [0.45, 8.22, 23.66], [2.2, 9.54, 24.64], [1.83, 6.17, 24.75], [-0.84, 5.41, 37.88], [0.0, 7.32, 37.64], [-1.57, 7.32, 36.06], [-0.78, 5.25, 35.76], [0.41, 6.24, 34.15], [-1.55, 7.26, 33.84], [-0.36, 8.26, 32.25], [0.43, 6.18, 31.93], [-1.12, 6.14, 30.34], [-0.34, 8.2, 30.02], [0.85, 5.06, 28.4], [-1.1, 6.09, 28.09], [0.04, 7.08, 26.55], [0.83, 9.05, 26.21], [1.9, 2.31, 37.88], [2.75, 4.22, 37.64], [1.18, 4.22, 36.06], [-3.53, 8.36, 35.76], [-2.34, 9.35, 34.15], [1.2, 4.16, 33.84], [2.39, 5.16, 32.25], [-2.31, 9.28, 31.93], [1.62, 3.04, 30.35], [2.41, 5.1, 30.03], [-1.88, 8.16, 28.42], [1.64, 3.0, 28.12], [2.87, 4.0, 26.7], [3.65, 6.02, 26.19], [-3.59, 4.38, 37.88], [-2.74, 6.29, 37.64], [-4.31, 6.28, 36.06], [-3.53, 4.22, 35.76], [-2.34, 5.21, 34.15], [-4.29, 6.23, 33.84], [-3.1, 7.22, 32.25], [-2.31, 5.15, 31.93], [-3.86, 5.1, 30.34], [-3.08, 7.17, 30.02], [-1.87, 4.01, 28.41], [-3.84, 5.03, 28.1], [-2.61, 6.01, 26.66], [-1.93, 8.16, 26.18], [1.9, 6.44, 37.88], [2.75, 8.35, 37.64], [1.18, 8.35, 36.06], [1.96, 6.29, 35.76], [3.15, 7.28, 34.15], [1.2, 8.3, 33.84], [2.39, 9.29, 32.25], [3.17, 7.22, 31.93], [1.62, 7.17, 30.34], [2.41, 9.23, 30.02], [3.61, 6.09, 28.42], [1.64, 7.11, 28.09], [2.88, 8.03, 26.62], [-1.89, 4.0, 26.16], [-0.84, 1.27, 37.88], [0.0, 3.18, 37.64], [-1.57, 3.18, 36.06], [-0.78, 1.12, 35.76], [0.41, 2.11, 34.15], [-1.55, 3.13, 33.84], [-0.36, 4.12, 32.25], [0.43, 2.05, 31.93], [-1.12, 2.01, 30.34], [-0.34, 4.07, 30.02], [-4.64, 7.11, 28.43], [-1.1, 1.94, 28.09], [0.11, 2.91, 26.58], [0.85, 4.94, 26.19], [-0.84, 9.54, 37.88], [0.0, 11.45, 37.64], [3.92, 5.25, 36.06], [-0.78, 9.39, 35.76], [0.41, 10.38, 34.15], [3.94, 5.2, 33.84], [5.13, 6.19, 32.25], [0.43, 10.32, 31.93], [-1.12, 10.28, 30.35], [5.16, 6.14, 30.03], [0.86, 9.17, 28.4], [-1.09, 10.23, 28.11], [0.09, 11.17, 26.59], [-4.6, 7.05, 26.25]], "relaxed_positions_A": [[-1.08, 9.3, 6.92], [-0.29, 6.2, 6.92], [1.28, 6.2, 8.05], [-2.65, 9.3, 8.05], [-0.02, 3.1, 7.87], [-1.35, 6.2, 7.88], [1.0, 2.02, 7.87], [-2.37, 7.29, 7.87], [1.0, 4.18, 7.86], [3.12, 5.12, 7.87], [-0.46, 6.2, 9.15], [-0.91, 9.3, 9.15], [1.77, 6.2, 10.0], [2.35, 3.1, 10.0], [-1.36, 9.3, 11.12], [5.48, 6.2, 11.12], [-2.75, 6.2, 11.12], [1.38, 3.1, 11.12], [3.69, 5.09, 11.13], [0.42, 4.21, 11.13], [-1.79, 7.31, 11.13], [0.42, 1.99, 11.13], [2.33, 3.1, 12.23], [-3.7, 6.2, 12.23], [-0.96, 9.3, 13.11], [-0.41, 6.2, 13.11], [-4.11, 6.2, 14.22], [2.74, 3.1, 14.22], [0.0, 3.1, 14.22], [-1.37, 6.2, 14.22], [0.96, 1.99, 14.22], [-2.33, 7.31, 14.22], [0.96, 4.21, 14.22], [3.15, 5.09, 14.22], [-0.41, 6.2, 15.33], [-0.96, 9.3, 15.33], [-3.7, 6.2, 16.21], [2.33, 3.1, 16.21], [-1.37, 9.3, 17.32], [0.0, 0.0, 17.32], [-2.74, 6.2, 17.32], [1.37, 3.1, 17.32], [3.7, 5.09, 17.32], [0.41, 4.21, 17.32], [-1.78, 7.31, 17.32], [0.41, 1.99, 17.32], [2.33, 3.1, 18.43], [-3.7, 6.2, 18.43], [-0.96, 9.3, 19.31], [-0.41, 6.2, 19.31], [-4.12, 6.2, 20.42], [-2.74, 9.29, 20.42], [0.0, 3.12, 20.42], [-1.37, 6.19, 20.43], [0.96, 1.99, 20.43], [-2.33, 7.31, 20.41], [0.97, 4.21, 20.41], [3.15, 5.09, 20.43], [-0.42, 6.18, 21.55], [-0.95, 9.25, 21.54], [-3.66, 6.25, 22.39], [2.32, 3.11, 22.42], [-1.42, 9.32, 23.54], [0.01, 0.03, 23.49], [-2.76, 6.2, 23.56], [1.38, 3.03, 23.56], [3.71, 5.12, 23.8], [0.46, 4.18, 23.66], [-1.73, 7.27, 23.76], [0.35, 2.0, 23.5], [2.34, 2.88, 24.64], [-3.82, 6.25, 24.58], [-1.08, 3.1, 6.92], [5.2, 6.2, 6.92], [-4.2, 6.2, 8.05], [-2.65, 3.1, 8.05], [-0.02, 9.3, 7.87], [4.14, 6.2, 7.88], [1.0, 8.22, 7.87], [3.12, 7.29, 7.87], [1.0, 10.39, 7.86], [-2.37, 5.12, 7.87], [5.03, 6.2, 9.15], [-0.91, 3.1, 9.15], [-3.72, 6.2, 10.0], [2.35, 9.31, 10.0], [-1.36, 3.1, 11.12], [-0.01, 6.2, 11.12], [2.74, 6.2, 11.12], [1.38, 9.3, 11.12], [-1.79, 5.09, 11.13], [0.42, 10.41, 11.13], [3.69, 7.31, 11.13], [0.42, 8.19, 11.13], [2.33, 9.3, 12.23], [1.78, 6.2, 12.23], [-0.96, 3.1, 13.11], [5.08, 6.2, 13.11], [1.37, 6.2, 14.22], [2.74, 9.3, 14.22], [0.0, 9.3, 14.22], [4.11, 6.2, 14.22], [0.96, 8.19, 14.22], [3.15, 7.31, 14.22], [0.96, 10.42, 14.22], [-2.33, 5.09, 14.22], [5.08, 6.2, 15.33], [-0.96, 3.1, 15.33], [1.78, 6.2, 16.21], [2.33, 9.3, 16.21], [-1.37, 3.1, 17.32], [0.0, 6.2, 17.32], [2.74, 6.2, 17.32], [1.37, 9.3, 17.32], [-1.78, 5.09, 17.32], [0.41, 10.42, 17.32], [3.7, 7.31, 17.32], [0.41, 8.19, 17.32], [2.33, 9.3, 18.43], [1.78, 6.2, 18.43], [-0.96, 3.1, 19.31], [5.08, 6.2, 19.31], [1.36, 6.2, 20.44], [-2.74, 3.11, 20.41], [-0.0, 9.29, 20.42], [4.1, 6.21, 20.41], [0.96, 8.19, 20.41], [3.14, 7.31, 20.43], [0.95, 10.41, 20.43], [-2.34, 5.09, 20.41], [5.04, 6.21, 21.53], [-0.95, 3.16, 21.52], [1.8, 6.15, 22.48], [2.28, 9.31, 22.41], [-1.45, 3.08, 23.51], [0.04, 6.18, 23.61], [2.7, 6.2, 23.6], [1.34, 9.38, 23.5], [-1.81, 5.09, 23.57], [0.35, 10.43, 23.49], [3.62, 7.33, 23.59], [0.45, 8.21, 23.66], [2.23, 9.52, 24.68], [1.82, 6.16, 24.76], [-0.8, 5.43, 38.0], [0.04, 7.34, 37.75], [-1.53, 7.33, 36.17], [-0.74, 5.27, 35.87], [0.45, 6.26, 34.26], [-1.51, 7.28, 33.95], [-0.32, 8.27, 32.36], [0.47, 6.2, 32.04], [-1.09, 6.16, 30.45], [-0.29, 8.21, 30.14], [0.88, 5.07, 28.52], [-1.07, 6.1, 28.22], [0.1, 7.11, 26.72], [0.9, 9.09, 26.33], [1.94, 2.32, 38.0], [2.79, 4.23, 37.75], [1.22, 4.23, 36.17], [-3.49, 8.37, 35.87], [-2.3, 9.36, 34.26], [1.24, 4.18, 33.95], [2.43, 5.17, 32.36], [-2.27, 9.3, 32.04], [1.66, 3.05, 30.45], [2.44, 5.12, 30.14], [-1.85, 8.18, 28.52], [1.67, 3.01, 28.22], [2.92, 4.0, 26.8], [3.69, 6.01, 26.31], [-3.55, 4.39, 38.0], [-2.7, 6.3, 37.75], [-4.27, 6.3, 36.17], [-3.49, 4.24, 35.87], [-2.3, 5.23, 34.26], [-4.25, 6.25, 33.95], [-3.06, 7.24, 32.36], [-2.27, 5.17, 32.04], [-3.82, 5.12, 30.45], [-3.04, 7.18, 30.13], [-1.83, 4.02, 28.55], [-3.79, 5.05, 28.23], [-2.57, 6.01, 26.75], [-1.86, 8.17, 26.3], [1.94, 6.46, 38.0], [2.79, 8.37, 37.75], [1.22, 8.37, 36.17], [2.0, 6.3, 35.87], [3.19, 7.29, 34.26], [1.24, 8.31, 33.95], [2.43, 9.31, 32.36], [3.21, 7.23, 32.04], [1.66, 7.18, 30.45], [2.45, 9.24, 30.13], [3.65, 6.09, 28.52], [1.69, 7.12, 28.22], [2.92, 8.03, 26.74], [-1.83, 3.99, 26.28], [-0.8, 1.29, 38.0], [0.04, 3.2, 37.75], [-1.53, 3.2, 36.17], [-0.74, 1.14, 35.87], [0.45, 2.12, 34.26], [-1.51, 3.14, 33.95], [-0.32, 4.14, 32.36], [0.47, 2.06, 32.04], [-1.08, 2.02, 30.45], [-0.3, 4.08, 30.14], [-4.59, 7.11, 28.53], [-1.06, 1.96, 28.21], [0.14, 2.93, 26.71], [0.87, 5.0, 26.31], [-0.8, 9.56, 38.0], [0.04, 11.47, 37.75], [3.96, 5.27, 36.17], [-0.74, 9.41, 35.87], [0.45, 10.4, 34.26], [3.98, 5.21, 33.95], [5.17, 6.21, 32.36], [0.47, 10.33, 32.04], [-1.08, 10.29, 30.45], [5.2, 6.15, 30.14], [0.91, 9.18, 28.51], [-1.06, 10.23, 28.24], [0.15, 11.18, 26.73], [-4.55, 7.02, 26.33]], "largest_force_eV_per_A": 0.062}, "run_times": ["structure search with the learned potential PET-MAD and D3 (228 atoms): 911 s on 16 vCPUs (AMD EPYC).", "r²SCAN+rVV10 potentials and edges of a bulk crystal in our DFT code (12 atoms): 7 s on 16 vCPUs (AMD EPYC).", "HSE06 band edges of a bulk crystal in our DFT code (12 atoms): 8 s on 16 vCPUs (AMD EPYC).", "r²SCAN+rVV10 relaxation of a slab in our DFT code, 3 runs (84 to 228 atoms): 104 to 823 s each on 16 vCPUs (AMD EPYC).", "r²SCAN+rVV10 single point of a slab in our DFT code, 3 runs (84 to 228 atoms): 52 to 451 s each on 16 vCPUs (AMD EPYC)."]}